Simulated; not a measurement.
{"formula": "Nb5O9", "space_group": "P-1", "property": "Bader charges", "method": {"name": "r²SCAN, with Bader's analysis of the density", "program": "our DFT code", "known_error": "In our tests on over 100 crystals, our DFT code's and VASP's mean charges of an element differed by 0.01 e in the median, and by about 0.3 e at most, in perchlorates, where our DFT code's match a calculation with all the electrons."}, "notes": ["Sites are numbered by element in the order of the structure's list, and are given only where an element's atoms differ by 0.05 e or more.", "A Bader charge is not an oxidation state: in a salt it's usually smaller, and in an alloy it also counts how the atoms share the space.", "Our own script averages the atoms' charges, and gives any maximum of the density on a bond between two like atoms of a non-metal or metalloid to those atoms.", "Electrons between the atoms, as in an electride, count as an atom's unless the density has a maximum there.", "The remaining notes are on the crystal's structure and ground state.", "Without a U, r²SCAN can turn an insulating oxide or halide with moments into a metal.", "r²SCAN can give a metal moments that are too large, or that the real one lacks, and can choose the wrong order."], "values": {"mean_charges_e": {"Nb": 2.26, "O": -1.25}, "charges_of_unlike_sites_e": {"Nb1": 2.53, "Nb2": 2.28, "Nb3": 2.64, "Nb4": 1.72, "Nb5": 2.53, "Nb6": 1.99, "O1": -1.25, "O2": -1.24, "O3": -1.23, "O4": -1.24, "O5": -1.22, "O6": -1.23, "O7": -1.25, "O8": -1.31, "O9": -1.32}, "mean_basin_volumes_Å3": {"Nb": 10.8, "O": 12.5}}, "structure": {"cell": {"a": 5.789, "b": 7.603, "c": 8.778, "alpha": 69.17, "beta": 76.22, "gamma": 67.78}, "sites": [["Nb", "1a", 0, 0, 0], ["Nb", "1c", 0, 0.5, 0], ["Nb", "2i", 0.2537, 0.1759, 0.568], ["Nb", "2i", 0.3314, 0.6577, 0.5575], ["Nb", "2i", 0.3405, 0.1833, 0.1892], ["Nb", "2i", 0.3634, 0.644, 0.2428], ["O", "2i", 0.0324, 0.1706, 0.7653], ["O", "2i", 0.072, 0.1882, 0.4071], ["O", "2i", 0.0853, 0.1879, 0.0757], ["O", "2i", 0.2558, 0.4502, 0.4736], ["O", "2i", 0.2626, 0.4722, 0.1477], ["O", "2i", 0.2607, 0.486, 0.8024], ["O", "2i", 0.3765, 0.8449, 0.9807], ["O", "2i", 0.4326, 0.8657, 0.312], ["O", "2i", 0.426, 0.8694, 0.6301]], "relaxed_in": "r²SCAN", "starting_structure": "a guess, made by putting other elements into another crystal's structure, and relaxing or resizing it with learned potentials"}, "ground_state": {"method": "r²SCAN", "program": "our DFT code", "energy_above_hull_meV_per_atom": 78, "magnetic_order": "ferromagnetic"}, "notes_on_the_results": {"notes": ["The remaining notes are on the crystal's structure and ground state.", "Another structure of this formula, one built by analogy with a form of V₅O₉, in space group P1, lies 9 meV per atom below the crystal."]}, "run_times": {"this_property": ["Our DFT code, r²SCAN single point with Bader charges (28 atoms, 324 k-points, spin-polarised): 2.7 min on 16 vCPUs (AMD EPYC)."]}}